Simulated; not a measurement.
{"material": "Pnma Fe₃C(110) on P-3m1 Mg₃Sb₂(10-11)", "family": "metals on semiconductors and insulators", "design": {"substrate": "Mg3Sb2", "film": "Fe3C", "fit": 1}, "method": "One abrupt interface between two stoichiometric slabs in vacuum, at 0 K, with the film strained to the substrate. Indices are on the axes of each space group's standard setting. Each crystal was relaxed beforehand in r²SCAN+rVV10 in VASP. The learned potential PET-MAD ranked its faces and endings, and with D3 chose the arrangement, and but for magnetic metals and some other magnets set the film's thinning and inner displacements and each slab's far face, which DFT holds as they are. r²SCAN+rVV10 in our DFT code (PAW, 480 eV, dipole correction) relaxed up to 6 Å on each side of the interface, and the same atoms of each slab alone, for up to three pairs of endings. The values are those of the pair with the highest work of separation less the cost of its two cuts, which is the potential's less what the bare slabs gain in DFT. Band edges are those of the unstrained bulk crystals in HSE06, plus any spin–orbit shift from r²SCAN in VASP, lined up by the atoms' potentials in each slab's middle, and followed to the interface along any field there.", "check_against_measurements": {"summary": "The barriers were compared with published measurements on 249 pairs, whatever face was measured and with a pair's two barriers related by its measured gap, and were 0.45 eV off for electrons and 0.53 for holes (root mean square), with the largest misses on wide gaps. Their differences between two substrates under one metal beat predicting none, though for electrons only narrowly without the gaps of over 5 eV, but those between two metals on one substrate didn't: they were 0.44 eV off against 0.38, though 70% of those measured at 0.2 eV or more had the right sign. The works were compared with those of 62 pairs, mostly from liquid drops on ceramics or glass and then raised by 28% (the median by which the solid metals' calculated surface energies exceed their liquids' measured surface tensions), and were 0.76 J/m² too high on average, most of all on nitrides, SiC and diamond, and their differences were worse than predicting none (1.04 against 0.54 J/m²). The dipole is unchecked. Where two metals' barriers were calculated to differ by 0.65 eV or more, the measured difference was typically a third of that, so a ranking of metals is the calculation's, and may not hold in real contacts. The 25 electron barriers that were calculated at 0.6 eV or less, with 1.5 eV or more for holes, were 0.5 eV too low on average. About a fifth of the library was added after this comparison: most of its magnets, ordered alloys and semimetals, every crystal of over 24 atoms, and those with Pr, Nd or a noble gas. Eleven electron barriers with those metals, seven of them Cr's, were then 0.77 eV off, or 0.43 without Cr on BN, which was 2.2 eV too low. Three more were stopped unfinished.", "properties": {"electron barrier": {"bar": "missed, with an error in a change of substrate of 0.63 eV, against a bar of 0.40 and 1.31 for predicting no change", "least_change_taken_as_resolved": "0.65 eV"}, "hole barrier": {"bar": "missed, with an error in a change of substrate of 0.80 eV, against a bar of 0.40 and 1.71 for predicting no change", "least_change_taken_as_resolved": "0.8 eV"}}, "failed": {"a barrier's change between two metals on one substrate": "an error of 0.44 eV, against a bar of 0.40 and 0.38 for predicting no change", "work of separation": "an error in a change of 1.04 J/m², against a bar of 0.45 and 0.54 for predicting no change"}}, "known_limit": "Against measurements of liquid metals on crystals with a gap, this method's works of separation did worse than predicting no change. They are those of ideal, clean faces, and can be many times the measured ones, above all on diamond, SiC and nitrides.", "warnings": ["r²SCAN often makes a magnetic metal's moments too large, as it may Fe₃C's.", "Nothing tests how far the two crystals would react in time, or whether this interface could be grown. Other faces, endings or oxygen contents can give very different values."], "caution": "Some of these results are doubtful; see the notes after them.", "substrate": {"formula": "Mg3Sb2", "space_group": "P-3m1", "lattice_lengths_A": [4.559, 4.559, 7.203], "face": "(10-11)", "cells_in_the_ending": 1, "outer_planes_before_relaxing": "Mg, Sb at 0.7 Å, Mg at 1.0 Å, Sb at 1.4 Å", "on_the_relaxed_bare_face": "each element's outermost atom lies at a depth of 0.0 Å for Mg and 0.4 Å for Sb", "hse06_gap_eV": 0.52, "r2scan_rvv10_gap_without_spin_orbit_coupling_eV": 0.54, "spin_orbit_coupling_included": true, "bare_ionisation_energy_eV": 3.74, "bare_electron_affinity_eV": 3.22}, "film": {"formula": "Fe3C", "space_group": "Pnma", "lattice_lengths_A": [5.168, 6.52, 4.538], "face": "(110)", "cells_in_the_ending": 1, "outer_planes_before_relaxing": "FeC, Fe₃ at 0.5 Å, Fe at 0.7 Å, FeC at 1.1 Å", "on_the_relaxed_bare_face": "each element's outermost atom lies at a depth of 0.0 Å for Fe and 0.0 Å for C", "note": "The lattice lengths are the unstrained crystal's, and the bare levels the strained film's.", "bare_work_function_eV": 4.58}, "fit": "2 cells of Fe₃C(110) on 2 of Mg₃Sb₂(10-11), with [001] along [1-210], in 74.9 Å² and 166 atoms; the film is strained by +0.5% and −1.3% in the plane and +0.4% along its normal", "values": {"electron_barrier_eV": 0.44, "hole_barrier_eV": 0.08, "work_of_separation_J_per_m2": 1.64, "shortest_distance_across_A": 2.29, "interface_dipole_eV": 0.92}, "standard_errors": {"electron_barrier_eV": 0.2, "hole_barrier_eV": 0.2, "interface_dipole_eV": 0.2}, "definitions": {"electron_barrier_eV": "The substrate's conduction edge less the Fermi level.", "hole_barrier_eV": "The Fermi level less the substrate's valence edge.", "work_of_separation_J_per_m2": "The energy to part the interface into two relaxed slabs, with the film still strained.", "shortest_distance_across_A": "The shortest distance between an atom of the substrate and one of the film.", "interface_dipole_eV": "How far joining raises the film's levels against the substrate's, from where a common vacuum level puts them.", "standard_errors": "Rough allowances for tied endings, a field in a slab, charge in r²SCAN's bands or a semimetal's gap on the k-mesh. They aren't statistical, and leave out the method's own error."}, "search": ["the learned potential PET-MAD, with D3's dispersion, relaxed 48 placings of 3 pairs of endings, and has a work of separation of 2.15 J/m² for this one", "Mg₃Sb₂ ends, before relaxing and in one cell of its face, in Mg, Sb at 0.7 Å, Mg at 1.0 Å, Sb at 1.4 Å", "Fe₃C ends, before relaxing and in one cell of its face, in FeC, Fe₃ at 0.5 Å, Fe at 0.7 Å, FeC at 1.1 Å", "the potential has no spin, and was given Cr in place of Fe", "in the search, magnetic Fe₃C kept its bulk's structure throughout"], "other_endings": ["in the same DFT with Fe₃C ending in Fe, FeC at 0.9 Å, Fe₃ at 1.4 Å, Fe at 1.6 Å, which ranks 0.24 J/m² behind: electron barrier 0.13 eV, hole barrier 0.39 eV, dipole +0.75 eV and work of separation 1.77 J/m², with a bare work function of 4.10 eV for Fe₃C and C–Mg nearest across (its joined cell's furthest atom, of Mg, moved 0.84 Å)", "in the same DFT with Fe₃C ending in C, Fe₃ at 0.5 Å, Fe at 0.7 Å, FeC at 1.0 Å, which ranks 0.27 J/m² behind: electron barrier −0.02 eV, hole barrier 0.54 eV, dipole +1.46 eV and work of separation 1.66 J/m², with a bare work function of 4.67 eV for Fe₃C and C–Mg nearest across (its joined cell's furthest atom, of Mg, moved 0.88 Å; less sure, for charge in r²SCAN's own bands, a negative barrier and the start of a reaction or of mixing)"], "bonding": "shortest distance across 2.29 Å (C–Mg, the film's atom first); contacts within 1.17 times their covalent radii and 0.7 Å of both atoms' shortest: C–Mg 5.3 per nm² at 2.29–2.39 Å, Fe–Mg 14.7 per nm² at 2.61–2.95 Å, Fe–Sb 9.3 per nm² at 2.68–2.83 Å", "magnetism": ["bulk Fe₃C is ferromagnetic, with 2.4 to 2.5 µB on Fe and 7.0 µB for each formula unit, which came lowest from 7 collinear starts in VASP's r²SCAN before it was relaxed, by 139 meV for each magnetic atom; longer and non-collinear orders weren't tried, and the real crystal's may differ", "in our DFT code's spheres, which differ from VASP's, its magnetic atoms nearest the interface have 2.3 to 2.7 µB on Fe, against 2.3 to 2.8 µB on Fe at the bare face; inside the slab they have 2.3 µB on Fe", "with spins started as in the bulk, the joined cell has 172.8 µB, and its parts 174.2"], "moments_of_the_structures_atoms_bohr_magnetons": [-0.0, -0.0, 0.0, 0.0, 0.0, 0.0, -0.0, 0.0, -0.0, 0.0, -0.0, -0.0, 0.0, -0.0, 0.0, -0.0, 0.0, -0.0, -0.0, 0.0, 0.0, -0.0, 0.0, 0.0, 0.0, 0.0, 0.0, 0.01, 0.0, 0.0, 0.01, 0.02, -0.0, 0.02, -0.02, 0.0, -0.0, -0.0, -0.0, 0.0, -0.0, -0.0, 0.0, -0.0, 0.0, 0.0, -0.0, 0.0, -0.0, 0.0, 0.0, -0.0, 0.0, 0.0, 0.0, 0.0, -0.0, -0.0, 0.0, 0.0, 0.0, -0.0, 0.01, 0.01, 0.0, 0.01, -0.0, -0.01, 0.01, -0.02, 2.77, -0.22, 2.81, 2.59, 2.68, 2.58, -0.16, 2.27, 2.34, -0.16, 2.47, 2.25, 2.31, 2.45, -0.19, 2.27, 2.29, -0.17, 2.47, 2.3, 2.29, 2.44, -0.17, 2.31, 2.3, -0.17, 2.44, 2.29, 2.33, 2.45, -0.17, 2.29, 2.32, -0.19, 2.46, 2.39, 2.23, 2.41, -0.16, 2.12, 2.24, -0.11, 2.3, 2.35, 2.52, 2.73, -0.15, 2.39, 2.76, -0.22, 2.81, 2.59, 2.68, 2.58, -0.16, 2.27, 2.34, -0.16, 2.46, 2.25, 2.3, 2.45, -0.19, 2.28, 2.3, -0.17, 2.46, 2.28, 2.29, 2.45, -0.17, 2.31, 2.27, -0.17, 2.43, 2.34, 2.26, 2.4, -0.18, 2.31, 2.35, -0.18, 2.45, 2.35, 2.27, 2.51, -0.16, 2.18, 2.04, -0.11, 2.45, 2.62, 2.5, 2.53, -0.13, 2.47], "structure": {"cell_A": [[4.559, 0.0, 0.0], [0.0, 16.429, 0.0], [0.0, 0.0, 50.4]], "symbols": "Mg Sb Mg Sb Mg Mg Sb Mg Sb Mg Mg Sb Mg Sb Mg Mg Sb Mg Sb Mg Mg Sb Mg Sb Mg Mg Sb Mg Sb Mg Mg Sb Mg Sb Mg Mg Sb Mg Sb Mg Mg Sb Mg Sb Mg Mg Sb Mg Sb Mg Mg Sb Mg Sb Mg Mg Sb Mg Sb Mg Mg Sb Mg Sb Mg Mg Sb Mg Sb Mg Fe C Fe Fe Fe Fe C Fe Fe C Fe Fe Fe Fe C Fe Fe C Fe Fe Fe Fe C Fe Fe C Fe Fe Fe Fe C Fe Fe C Fe Fe Fe Fe C Fe Fe C Fe Fe Fe Fe C Fe Fe C Fe Fe Fe Fe C Fe Fe C Fe Fe Fe Fe C Fe Fe C Fe Fe Fe Fe C Fe Fe C Fe Fe Fe Fe C Fe Fe C Fe Fe Fe Fe C Fe Fe C Fe Fe Fe Fe C Fe", "substrate_atoms": 70, "positions_from_the_learned_potential_A": [[4.56, 1.53, 7.7], [2.28, 3.07, 8.06], [4.56, 5.12, 8.75], [2.28, 7.11, 8.71], [2.28, 0.37, 9.54], [2.28, 3.33, 10.9], [4.56, 4.88, 11.62], [2.28, 7.0, 11.83], [2.28, 0.79, 12.33], [0.0, 2.31, 13.0], [4.56, 5.25, 14.39], [2.28, 6.77, 15.06], [2.28, 0.62, 15.42], [4.56, 2.69, 15.79], [2.28, 4.21, 16.46], [2.28, 7.15, 17.85], [2.28, 0.45, 18.52], [0.0, 2.52, 18.89], [2.28, 4.59, 19.25], [0.0, 6.1, 19.92], [2.28, 0.84, 21.31], [0.0, 2.35, 21.98], [2.28, 4.42, 22.35], [4.56, 6.49, 22.71], [2.28, 8.0, 23.39], [4.56, 2.73, 24.77], [2.22, 4.23, 25.49], [4.34, 6.32, 25.68], [0.11, 0.18, 26.19], [2.39, 1.67, 26.82], [1.7, 4.6, 28.27], [3.91, 6.28, 28.64], [0.53, 16.17, 29.42], [2.28, 1.99, 29.65], [4.08, 4.05, 30.2], [2.28, 9.75, 7.7], [4.56, 11.29, 8.06], [2.28, 13.34, 8.75], [4.56, 15.33, 8.71], [4.56, 8.59, 9.54], [0.0, 11.55, 10.9], [2.28, 13.1, 11.62], [0.0, 15.21, 11.83], [4.56, 9.01, 12.33], [2.28, 10.52, 13.0], [2.28, 13.47, 14.39], [0.0, 14.98, 15.06], [0.0, 8.84, 15.42], [2.28, 10.91, 15.79], [0.0, 12.42, 16.46], [4.56, 15.37, 17.85], [0.0, 8.67, 18.52], [2.28, 10.74, 18.89], [4.56, 12.8, 19.25], [2.28, 14.32, 19.92], [4.56, 9.05, 21.31], [2.28, 10.56, 21.98], [0.0, 12.63, 22.35], [2.28, 14.7, 22.71], [0.0, 16.22, 23.39], [2.28, 10.95, 24.77], [0.03, 12.47, 25.41], [2.48, 14.59, 25.69], [2.19, 8.43, 26.18], [4.47, 9.93, 26.84], [0.69, 12.99, 28.06], [2.93, 14.46, 28.81], [1.64, 7.78, 29.4], [0.65, 10.38, 29.6], [3.09, 11.95, 29.91], [3.7, 13.52, 42.7], [0.4, 11.93, 42.66], [4.5, 15.77, 42.31], [4.5, 10.03, 42.21], [2.22, 0.72, 42.1], [2.22, 11.42, 42.0], [2.67, 15.25, 41.64], [1.42, 13.66, 41.6], [4.5, 11.93, 40.67], [3.24, 10.35, 40.63], [3.7, 14.18, 40.27], [3.7, 0.23, 40.17], [1.42, 15.57, 40.06], [1.42, 9.83, 39.96], [0.96, 13.66, 39.61], [2.22, 12.08, 39.56], [3.7, 10.35, 38.64], [0.4, 0.55, 38.59], [4.5, 12.6, 38.24], [4.5, 15.07, 38.14], [2.22, 13.98, 38.03], [2.22, 0.03, 37.93], [2.67, 12.08, 37.57], [1.42, 10.49, 37.53], [4.5, 0.55, 36.6], [3.24, 15.39, 36.56], [3.7, 11.01, 36.2], [3.7, 13.49, 36.1], [1.42, 12.4, 35.99], [1.42, 14.88, 35.89], [0.96, 10.49, 35.54], [2.22, 0.69, 35.5], [3.7, 15.39, 34.57], [0.4, 13.81, 34.52], [4.5, 9.43, 34.17], [4.5, 11.91, 34.07], [2.22, 10.81, 33.96], [2.22, 13.29, 33.86], [2.67, 0.69, 33.51], [1.42, 15.54, 33.46], [4.5, 13.81, 32.53], [3.24, 12.22, 32.49], [3.7, 16.06, 32.14], [3.7, 10.32, 32.04], [1.42, 9.23, 31.93], [1.42, 11.71, 31.83], [0.96, 15.54, 31.47], [2.22, 13.95, 31.43], [3.7, 5.3, 42.7], [0.4, 3.72, 42.66], [4.5, 7.55, 42.31], [4.5, 1.82, 42.21], [2.22, 8.94, 42.1], [2.22, 3.2, 42.0], [2.67, 7.03, 41.64], [1.42, 5.45, 41.6], [4.5, 3.72, 40.67], [3.24, 2.13, 40.63], [3.7, 5.97, 40.27], [3.7, 8.45, 40.17], [1.42, 7.35, 40.06], [1.42, 1.62, 39.96], [0.96, 5.45, 39.61], [2.22, 3.86, 39.56], [3.7, 2.13, 38.64], [0.4, 8.76, 38.59], [4.5, 4.38, 38.24], [4.5, 6.86, 38.14], [2.22, 5.77, 38.03], [2.22, 8.25, 37.93], [2.67, 3.86, 37.57], [1.42, 2.28, 37.53], [4.5, 8.76, 36.6], [3.24, 7.18, 36.56], [3.7, 2.8, 36.2], [3.7, 5.28, 36.1], [1.42, 4.18, 35.99], [1.42, 6.66, 35.89], [0.96, 2.28, 35.54], [2.22, 8.91, 35.5], [3.7, 7.18, 34.57], [0.4, 5.59, 34.52], [4.5, 1.21, 34.17], [4.5, 3.69, 34.07], [2.22, 2.6, 33.96], [2.22, 5.08, 33.86], [2.67, 8.91, 33.51], [1.42, 7.32, 33.46], [4.5, 5.59, 32.53], [3.24, 4.01, 32.49], [3.7, 7.84, 32.14], [3.7, 2.11, 32.04], [1.42, 1.01, 31.93], [1.42, 3.49, 31.83], [0.96, 7.32, 31.47], [2.22, 5.74, 31.43]], "relaxed_positions_A": [[4.56, 1.53, 7.7], [2.28, 3.07, 8.06], [4.56, 5.12, 8.75], [2.28, 7.11, 8.71], [2.28, 0.37, 9.54], [2.28, 3.33, 10.9], [4.56, 4.88, 11.62], [2.28, 7.0, 11.83], [2.28, 0.79, 12.33], [0.0, 2.31, 13.0], [4.56, 5.25, 14.39], [2.28, 6.77, 15.06], [2.28, 0.62, 15.42], [4.56, 2.69, 15.79], [2.28, 4.21, 16.46], [2.28, 7.15, 17.85], [2.28, 0.45, 18.52], [0.0, 2.52, 18.89], [2.28, 4.59, 19.25], [0.0, 6.1, 19.92], [2.28, 0.84, 21.31], [0.0, 2.35, 21.98], [2.28, 4.42, 22.35], [4.56, 6.49, 22.71], [2.28, 8.0, 23.39], [4.56, 2.73, 24.77], [2.26, 4.19, 25.47], [4.42, 6.35, 25.73], [0.06, 0.16, 26.2], [2.34, 1.64, 26.94], [1.95, 4.71, 28.19], [4.19, 6.3, 28.66], [0.48, 16.19, 29.73], [2.22, 2.17, 29.82], [4.35, 4.12, 30.35], [2.28, 9.75, 7.7], [4.56, 11.29, 8.06], [2.28, 13.34, 8.75], [4.56, 15.33, 8.71], [4.56, 8.59, 9.54], [0.0, 11.55, 10.9], [2.28, 13.1, 11.62], [0.0, 15.21, 11.83], [4.56, 9.01, 12.33], [2.28, 10.52, 13.0], [2.28, 13.47, 14.39], [0.0, 14.98, 15.06], [0.0, 8.84, 15.42], [2.28, 10.91, 15.79], [0.0, 12.42, 16.46], [4.56, 15.37, 17.85], [0.0, 8.67, 18.52], [2.28, 10.74, 18.89], [4.56, 12.8, 19.25], [2.28, 14.32, 19.92], [4.56, 9.05, 21.31], [2.28, 10.56, 21.98], [0.0, 12.63, 22.35], [2.28, 14.7, 22.71], [0.0, 16.22, 23.39], [2.28, 10.95, 24.77], [0.02, 12.46, 25.55], [2.39, 14.57, 25.76], [2.2, 8.44, 26.14], [4.49, 9.86, 26.96], [0.57, 12.97, 28.24], [2.82, 14.48, 29.02], [1.89, 7.75, 29.73], [0.56, 10.36, 29.79], [2.91, 11.94, 30.2], [3.83, 13.57, 42.9], [0.52, 11.98, 42.85], [4.62, 15.81, 42.5], [4.63, 10.08, 42.4], [2.35, 0.77, 42.29], [2.34, 11.46, 42.19], [2.8, 15.3, 41.83], [1.55, 13.71, 41.79], [4.63, 11.98, 40.86], [3.37, 10.4, 40.82], [3.83, 14.23, 40.46], [3.83, 0.28, 40.36], [1.55, 15.62, 40.25], [1.55, 9.88, 40.15], [1.09, 13.71, 39.8], [2.35, 12.13, 39.75], [3.83, 10.4, 38.83], [0.52, 0.6, 38.78], [4.62, 12.65, 38.43], [4.63, 15.12, 38.33], [2.35, 14.03, 38.22], [2.34, 0.08, 38.12], [2.8, 12.13, 37.77], [1.55, 10.54, 37.72], [4.63, 0.6, 36.79], [3.35, 15.46, 36.76], [3.83, 11.05, 36.42], [3.8, 13.54, 36.3], [1.53, 12.43, 36.17], [1.53, 14.92, 36.11], [1.08, 10.53, 35.73], [2.32, 0.75, 35.72], [3.77, 15.44, 34.76], [0.5, 13.87, 34.74], [4.63, 9.52, 34.32], [4.51, 12.0, 34.26], [2.3, 10.87, 34.15], [2.26, 13.37, 34.01], [2.74, 0.72, 33.74], [1.46, 15.63, 33.74], [4.5, 13.89, 32.75], [3.21, 12.29, 32.54], [3.77, 16.17, 32.38], [3.69, 10.37, 32.2], [1.5, 9.2, 32.09], [1.21, 11.72, 32.16], [0.87, 15.44, 31.86], [2.23, 14.12, 31.7], [3.83, 5.35, 42.9], [0.52, 3.77, 42.85], [4.62, 7.6, 42.5], [4.63, 1.86, 42.4], [2.35, 8.99, 42.29], [2.34, 3.25, 42.19], [2.8, 7.08, 41.83], [1.55, 5.5, 41.79], [4.63, 3.77, 40.86], [3.37, 2.18, 40.82], [3.83, 6.02, 40.46], [3.83, 8.49, 40.36], [1.55, 7.4, 40.25], [1.55, 1.67, 40.15], [1.09, 5.5, 39.8], [2.35, 3.91, 39.75], [3.83, 2.18, 38.83], [0.52, 8.81, 38.78], [4.62, 4.43, 38.43], [4.63, 6.91, 38.33], [2.35, 5.82, 38.22], [2.34, 8.3, 38.12], [2.8, 3.91, 37.77], [1.55, 2.33, 37.72], [4.63, 8.81, 36.79], [3.39, 7.25, 36.76], [3.81, 2.85, 36.4], [3.85, 5.33, 36.31], [1.54, 4.22, 36.19], [1.6, 6.71, 36.11], [1.05, 2.32, 35.74], [2.37, 8.98, 35.69], [3.9, 7.24, 34.78], [0.62, 5.64, 34.76], [4.57, 1.28, 34.36], [4.61, 3.76, 34.23], [2.31, 2.61, 34.19], [2.43, 5.11, 34.09], [2.82, 8.98, 33.67], [1.6, 7.41, 33.74], [4.75, 5.65, 32.78], [3.49, 4.17, 32.52], [3.9, 7.91, 32.36], [3.81, 2.18, 32.17], [1.47, 0.99, 32.1], [1.63, 3.53, 32.13], [1.06, 7.19, 31.85], [2.48, 5.89, 31.79]], "largest_force_eV_per_A": 0.073}, "notes_on_the_results": {"warnings": ["The Fermi level has reached r²SCAN's own valence band, whose carriers hold it back, so the barriers are less sure. The edges are read just behind the relaxed atoms."]}, "run_times": ["structure search with the learned potential PET-MAD and D3 (166 atoms): 306 s on 16 vCPUs (AMD EPYC).", "r²SCAN+rVV10 potentials and edges of a bulk crystal in our DFT code (5 atoms): 9 s on 16 vCPUs (AMD EPYC).", "HSE06 band edges of a bulk crystal in our DFT code (5 atoms): 8 s on 16 vCPUs (AMD EPYC).", "r²SCAN+rVV10 relaxation of a slab in our DFT code, 4 runs (166 atoms): 621 to 3,670 s each on 60 vCPUs (AMD EPYC, Intel Xeon).", "r²SCAN+rVV10 single point of a slab in our DFT code, 3 runs (166 atoms): 485 to 895 s each on 60 vCPUs (AMD EPYC).", "r²SCAN+rVV10 relaxation of a slab in our DFT code, 4 runs (70 to 96 atoms): 78 to 1,506 s each on 16 vCPUs (Intel Xeon).", "r²SCAN+rVV10 single point of a slab in our DFT code, 4 runs (70 to 96 atoms): 123 to 586 s each on 16 vCPUs (Intel Xeon)."]}